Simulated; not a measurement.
{"formula": "Ti3Ru4In", "space_group": "R-3m", "property": "Bader charges", "method": {"name": "r²SCAN, with Bader's analysis of the density", "program": "our DFT code", "known_error": "In our tests on over 100 crystals, our DFT code's and VASP's mean charges of an element differed by 0.01 e in the median, and by about 0.3 e at most, in perchlorates, where our DFT code's match a calculation with all the electrons."}, "notes": ["A Bader charge is not an oxidation state: in a salt it's usually smaller, and in an alloy it also counts how the atoms share the space.", "Our own script averages the atoms' charges, and gives any maximum of the density on a bond between two like atoms of a non-metal or metalloid to those atoms.", "Electrons between the atoms, as in an electride, count as an atom's unless the density has a maximum there."], "structure": {"cell": {"a": 4.389, "c": 21.412}, "sites": [["Ti", "3a", 0, 0, 0], ["Ti", "6c", 0, 0, 0.2486], ["Ru", "6c", 0, 0, 0.119], ["Ru", "6c", 0, 0, 0.3715], ["In", "3b", 0, 0, 0.5]], "relaxed_in": "r²SCAN", "starting_structure": "a guess, made by putting other elements into another crystal's structure, and relaxing or resizing it with learned potentials"}, "values": {"mean_charges_e": {"Ti": 1.46, "Ru": -1.18, "In": 0.34}, "mean_basin_volumes_Å3": {"Ti": 9.2, "Ru": 19.1, "In": 15.0}}, "ground_state": {"method": "r²SCAN", "program": "our DFT code", "energy_above_hull_meV_per_atom": 9, "magnetic_order": "none"}, "run_times": {"this_property": ["Our DFT code, r²SCAN single point with Bader charges (8 atoms, 864 k-points): 21 s on 4 vCPUs (AMD EPYC)."]}}